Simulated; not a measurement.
{"material": "F-43m GaP(100) on Cmcm InI(010)", "family": "junctions of semiconductors and insulators", "design": {"substrate": "InI", "film": "GaP", "fit": 1}, "method": "One abrupt interface between two stoichiometric slabs in vacuum, at 0 K, with the film strained to the substrate. Indices are on the axes of each space group's standard setting. Each crystal was relaxed beforehand in r²SCAN+rVV10 in VASP. The learned potential PET-MAD ranked its faces and endings, and with D3 chose the arrangement, and but for magnetic metals and some other magnets set the film's thinning and inner displacements and each slab's far face, which DFT holds as they are. r²SCAN+rVV10 in our DFT code (PAW, 480 eV, dipole correction) relaxed up to 6 Å on each side of the interface, and the same atoms of each slab alone, for up to three pairs of endings. The values are those of the pair with the highest work of separation less the cost of its two cuts, which is the potential's less what the bare slabs gain in DFT. Band edges are those of the unstrained bulk crystals in HSE06, plus any spin–orbit shift from r²SCAN in VASP, lined up by the atoms' potentials in each slab's middle, and followed to the interface along any field there.", "check_against_measurements": {"summary": "The valence offsets were compared with published measurements on 103 pairs, whatever face was measured, and the conduction offsets on 40, many of them derived from measured gaps. They were 0.91 and 0.93 eV off (root mean square). Half of the valence offsets were within 0.38 eV, but 19 missed by over 1 eV, and the worst by 3.9 eV. Sorted afterwards, those with a face that is said to be made neutral by a partly filled plane, or with a warning of a field, did no better than predicting no change, and those with a gap of over 6 eV were about 1.2 eV off. The work and the dipole are unchecked. About a fifth of the library was added after this comparison: most of its magnets, ordered alloys and semimetals, every crystal of over 24 atoms, and those with Pr, Nd or a noble gas.", "properties": {"valence offset": {"bar": "missed, with a mean error in a change of 0.92 eV, against a bar of 0.35 and 1.76 for predicting no change", "least_change_taken_as_resolved": "0.95 eV"}, "conduction offset": {"bar": "missed, with a mean error in a change of 0.70 eV, against a bar of 0.35 and 1.42 for predicting no change", "least_change_taken_as_resolved": "0.95 eV"}}}, "known_limit": "Our DFT code often warns that a k-mesh, which is shifted off Γ, lacks the crystal's symmetry. For 107 bulk crystals with that warning, the HSE06 gaps were within 0.1 eV of VASP's. Its effect on the slabs is untested.", "warnings": ["Nothing tests how far the two crystals would react in time, or whether this interface could be grown. Other faces, endings or oxygen contents can give very different values."], "caution": "Some of these results are doubtful; see the notes after them.", "substrate": {"formula": "InI", "space_group": "Cmcm", "lattice_lengths_A": [4.852, 12.628, 4.711], "face": "(010)", "cells_in_the_ending": 1, "outer_planes_before_relaxing": "In, I at 0.6 Å", "on_the_relaxed_bare_face": "each element's outermost atom lies at a depth of 0.0 Å for In and 0.6 Å for I", "hse06_gap_eV": 1.42, "r2scan_rvv10_gap_without_spin_orbit_coupling_eV": 1.26, "spin_orbit_coupling_included": true, "bare_ionisation_energy_eV": 4.67, "bare_electron_affinity_eV": 3.25}, "film": {"formula": "GaP", "space_group": "F-43m", "lattice_lengths_A": [5.434, 5.434, 5.434], "face": "(100)", "cells_in_the_ending": 2, "outer_planes_before_relaxing": "Ga, P₂ at 1.4 Å, Ga₂ at 2.7 Å", "on_the_relaxed_bare_face": "each element's outermost atom lies at a depth of 0.0 Å for Ga and 0.2 Å for P", "note": "The lattice lengths are the unstrained crystal's, and the bare levels the strained film's.", "hse06_gap_eV": 2.21, "r2scan_rvv10_gap_without_spin_orbit_coupling_eV": 1.79, "spin_orbit_coupling_included": true, "bare_ionisation_energy_eV": 5.19, "bare_electron_affinity_eV": 2.98}, "fit": "8 cells of GaP(100) on 5 of InI(010), with [001] along [10-2], in 114.3 Å² and 192 atoms; the film is strained by −0.2% and −3.1% in the plane and +1.6% along its normal", "values": {"valence_offset_eV": 0.47, "conduction_offset_eV": 1.26, "work_of_separation_J_per_m2": 0.66, "shortest_distance_across_A": 2.51, "interface_dipole_eV": 0.99, "alignment": "staggered (type II), with the lower conduction edge in InI and the higher valence edge in GaP"}, "standard_errors": {}, "definitions": {"valence_offset_eV": "The film's valence edge less the substrate's.", "conduction_offset_eV": "The film's conduction edge less the substrate's.", "work_of_separation_J_per_m2": "The energy to part the interface into two relaxed slabs, with the film still strained.", "shortest_distance_across_A": "The shortest distance between an atom of the substrate and one of the film.", "interface_dipole_eV": "How far joining raises the film's levels against the substrate's, from where a common vacuum level puts them."}, "search": ["the learned potential PET-MAD, with D3's dispersion, relaxed 32 placings of 2 pairs of endings, and has a work of separation of 0.60 J/m² for this one", "InI ends, before relaxing and in one cell of its face, in In, I at 0.6 Å", "GaP(100) is made neutral by a partly filled outer plane, and ends, before relaxing and in 2 cells of its face, in Ga, P₂ at 1.4 Å, Ga₂ at 2.7 Å"], "other_endings": ["in the same DFT with GaP ending in P, Ga₂ at 1.4 Å, P₂ at 2.7 Å, which ranks 0.69 J/m² behind: valence offset −0.98 eV, conduction offset −0.18 eV, dipole +1.04 eV and work of separation 0.33 J/m², with a bare ionisation energy of 6.69 eV for GaP and P–In nearest across (its joined cell's furthest atom, of P, moved 0.67 Å; less sure, for states deep in a bare slab's gap)"], "bonding": "shortest distance across 2.51 Å (P–In, the film's atom first); contacts within 1.17 times their covalent radii and 0.7 Å of both atoms' shortest: P–In 5.2 per nm² at 2.51–2.63 Å, Ga–I 2.6 per nm² at 2.62–2.77 Å, Ga–In 2.6 per nm² at 2.63–2.65 Å", "structure": {"cell_A": [[-9.422, 4.852, 0.0], [-4.711, -9.704, 0.0], [0.0, 0.0, 56.0]], "symbols": "In I I In In I I In In I I In In I I In In I I In In I I In In I I In In I I In In I I In In I I In In I I In In I I In In I I In In I I In In I I In In I I In In I I In In I I In In I I In In I I In Ga P P Ga Ga P P Ga Ga P P Ga Ga P P Ga Ga P P Ga Ga P P Ga Ga P P Ga Ga P P Ga Ga P P Ga Ga P P Ga Ga P P Ga Ga P P Ga Ga P P Ga Ga P P Ga Ga P P Ga Ga P P Ga Ga P P Ga Ga P P Ga Ga P P Ga Ga P P Ga Ga P P Ga Ga P P Ga Ga P P Ga Ga P P Ga Ga P P Ga Ga P P Ga Ga P P Ga Ga P P Ga", "substrate_atoms": 80, "positions_from_the_learned_potential_A": [[-8.24, -0.0, 6.69], [-5.88, -2.42, 7.26], [-8.24, -4.85, 9.9], [-5.9, -2.44, 10.48], [-8.24, -2.43, 12.99], [-5.89, -0.0, 13.58], [-8.24, -2.43, 16.2], [-5.89, -4.85, 16.79], [-8.24, -0.0, 19.31], [-5.89, -2.43, 19.9], [-8.24, -4.85, 22.52], [-5.89, -2.43, 23.1], [-8.11, -2.6, 25.61], [-6.02, -0.01, 26.13], [-7.74, -2.83, 29.14], [-6.47, -5.63, 30.41], [-12.95, -4.85, 6.69], [-5.88, 2.43, 7.26], [-8.24, 0.0, 9.9], [-5.9, 2.42, 10.48], [-8.24, 2.43, 12.99], [-10.6, -4.85, 13.58], [-8.24, 2.43, 16.2], [-5.89, 0.0, 16.79], [-12.96, -4.85, 19.31], [-5.89, 2.43, 19.9], [-8.24, 0.0, 22.52], [-5.89, 2.43, 23.1], [-8.11, 2.51, 25.75], [-10.55, -4.82, 26.37], [-8.68, 3.11, 28.92], [-8.51, 1.15, 31.02], [-3.52, -0.0, 6.69], [-10.59, 2.43, 7.26], [-3.53, -4.85, 9.9], [-1.18, -2.44, 10.48], [-3.53, -2.43, 12.99], [-1.18, -0.0, 13.58], [-3.53, -2.43, 16.2], [-10.6, 0.0, 16.79], [-3.53, -0.0, 19.31], [-10.6, 2.43, 19.9], [-3.53, -4.85, 22.52], [-1.18, -2.43, 23.1], [-3.71, -2.41, 25.6], [-1.48, 0.29, 26.46], [-3.43, -2.75, 29.25], [-10.27, -0.18, 28.91], [-8.24, -4.85, 6.69], [-5.88, -7.27, 7.26], [-3.53, 0.0, 9.9], [-5.9, -7.29, 10.48], [-8.24, -7.28, 12.99], [-5.89, -4.85, 13.58], [-8.24, -7.28, 16.2], [-1.18, 0.0, 16.79], [-8.24, -4.85, 19.31], [-5.89, -7.28, 19.9], [-3.53, 0.0, 22.52], [-5.89, -7.28, 23.1], [-8.39, -7.09, 25.5], [-5.83, -4.96, 26.3], [-4.74, 1.73, 29.31], [-6.31, -8.46, 29.33], [-3.52, -4.85, 6.69], [-10.59, -2.42, 7.26], [-12.95, -4.85, 9.9], [-10.61, -2.44, 10.48], [-12.96, -2.43, 12.99], [-10.6, -0.0, 13.58], [-3.53, -7.28, 16.2], [-10.6, -4.85, 16.79], [-3.53, -4.85, 19.31], [-10.6, -2.43, 19.9], [-12.96, -4.85, 22.52], [-10.6, -2.43, 23.1], [-12.93, -2.5, 25.55], [-10.56, -0.02, 25.91], [-12.53, -2.34, 28.88], [-10.96, -3.89, 30.86], [-7.76, -7.82, 49.31], [-2.37, -0.18, 49.18], [-13.14, -3.33, 49.18], [-4.22, -0.55, 47.7], [-5.4, -9.04, 47.69], [-5.99, -7.22, 46.31], [-9.51, 3.7, 46.31], [-12.46, -5.4, 44.92], [-1.86, -1.76, 44.93], [-2.45, 0.06, 43.56], [-13.05, -3.58, 43.56], [-8.93, 1.88, 42.17], [-5.4, -9.04, 42.17], [-5.98, -7.22, 40.8], [-9.52, 3.7, 40.8], [-7.75, -7.82, 39.41], [-1.86, -1.76, 39.41], [-2.45, 0.06, 38.04], [-13.05, -3.58, 38.04], [-8.92, 1.86, 36.64], [-5.4, -9.02, 36.65], [-5.99, -7.22, 35.25], [-9.54, 3.7, 35.33], [-12.46, -5.43, 33.97], [-4.23, -6.55, 33.87], [-2.88, -0.1, 32.46], [-12.94, -3.59, 32.55], [-5.53, -9.16, 31.85], [-12.47, -5.4, 49.31], [-7.08, 2.24, 49.18], [-8.43, -5.76, 49.18], [-8.93, 1.88, 47.7], [-10.11, -6.61, 47.69], [-10.7, -4.79, 46.31], [-4.8, 1.27, 46.31], [-7.75, -7.82, 44.92], [-6.57, 0.67, 44.93], [-7.16, 2.49, 43.56], [-8.34, -6.0, 43.56], [-4.22, -0.55, 42.17], [-10.11, -6.61, 42.17], [-10.7, -4.79, 40.8], [-4.81, 1.27, 40.8], [-12.46, -5.4, 39.41], [-6.57, 0.67, 39.41], [-7.16, 2.49, 38.04], [-8.34, -6.0, 38.04], [-4.21, -0.56, 36.65], [-10.1, -6.61, 36.65], [-10.66, -4.78, 35.29], [-4.78, 1.28, 35.32], [-7.78, -7.85, 33.85], [-8.89, -4.16, 33.87], [-7.09, 2.48, 32.62], [-8.17, -5.94, 32.5], [-10.08, -6.37, 31.34], [-5.4, -2.97, 49.31], [-4.72, -5.04, 49.18], [-10.79, 1.52, 49.18], [-6.58, -5.4, 47.7], [-3.04, -4.19, 47.69], [-3.63, -2.37, 46.31], [-11.87, -1.15, 46.31], [-10.11, -0.55, 44.92], [-4.22, -6.61, 44.93], [-4.81, -4.79, 43.56], [-10.7, 1.27, 43.56], [-11.28, -2.97, 42.17], [-3.04, -4.18, 42.17], [-3.63, -2.37, 40.8], [-11.87, -1.15, 40.8], [-5.4, -2.97, 39.41], [-4.22, -6.61, 39.41], [-4.81, -4.79, 38.04], [-10.7, 1.27, 38.04], [-11.28, -2.98, 36.65], [-3.05, -4.18, 36.67], [-3.67, -2.4, 35.3], [-11.91, -1.15, 35.31], [-10.16, -0.56, 33.93], [-1.91, -1.67, 33.95], [-4.96, -4.79, 32.46], [-10.58, 1.36, 32.58], [-3.13, -3.87, 31.57], [-10.11, -0.54, 49.31], [-9.44, -2.61, 49.18], [-6.07, -0.9, 49.18], [-11.29, -2.97, 47.7], [-7.75, -1.76, 47.69], [-8.34, 0.06, 46.31], [-7.16, -3.58, 46.31], [-5.4, -2.97, 44.92], [-8.93, -4.18, 44.93], [-9.52, -2.37, 43.56], [-5.98, -1.15, 43.56], [-6.57, -5.4, 42.17], [-7.75, -1.76, 42.17], [-8.34, 0.06, 40.8], [-7.16, -3.58, 40.8], [-10.11, -0.55, 39.41], [-8.93, -4.18, 39.41], [-9.52, -2.37, 38.04], [-5.98, -1.15, 38.04], [-6.57, -5.4, 36.63], [-7.76, -1.75, 36.65], [-8.33, 0.05, 35.26], [-7.17, -3.57, 35.31], [-5.47, -2.89, 33.87], [-6.47, 0.58, 33.9], [-9.59, -2.35, 32.49], [-5.74, -1.1, 32.44], [-7.77, -1.38, 31.42]], "relaxed_positions_A": [[-8.24, -0.0, 6.69], [-5.88, -2.42, 7.26], [-8.24, -4.85, 9.9], [-5.9, -2.44, 10.48], [-8.24, -2.43, 12.99], [-5.89, 0.0, 13.58], [-8.24, -2.43, 16.2], [-5.89, -4.85, 16.79], [-8.24, 0.0, 19.31], [-5.89, -2.43, 19.9], [-8.24, -4.85, 22.52], [-5.89, -2.43, 23.1], [-8.14, -2.62, 25.65], [-6.05, -0.04, 26.16], [-7.76, -2.89, 29.13], [-6.54, -5.39, 30.53], [-12.95, -4.85, 6.69], [-5.88, 2.43, 7.26], [-8.24, 0.0, 9.9], [-5.9, 2.42, 10.48], [-8.24, 2.43, 12.99], [-10.6, -4.85, 13.58], [-8.24, 2.43, 16.2], [-5.89, 0.0, 16.79], [-12.96, -4.85, 19.31], [-5.89, 2.43, 19.9], [-8.24, 0.0, 22.52], [-5.89, 2.43, 23.1], [-8.12, 2.46, 25.78], [-10.57, -4.84, 26.32], [-8.71, 3.06, 28.9], [-8.45, 1.14, 31.04], [-3.52, -0.0, 6.69], [-10.59, 2.43, 7.26], [-3.53, -4.85, 9.9], [-1.18, -2.44, 10.48], [-3.53, -2.43, 12.99], [-1.18, 0.0, 13.58], [-3.53, -2.43, 16.2], [-10.6, 0.0, 16.79], [-3.53, 0.0, 19.31], [-10.6, 2.43, 19.9], [-3.53, -4.85, 22.52], [-1.18, -2.43, 23.1], [-3.73, -2.5, 25.77], [-1.5, 0.47, 26.68], [-3.49, -2.72, 29.22], [-10.37, -0.16, 29.0], [-8.24, -4.85, 6.69], [-5.88, -7.27, 7.26], [-3.53, 0.0, 9.9], [-5.9, -7.29, 10.48], [-8.24, -7.28, 12.99], [-5.89, -4.85, 13.58], [-8.24, -7.28, 16.2], [-1.18, 0.0, 16.79], [-8.24, -4.85, 19.31], [-5.89, -7.28, 19.9], [-3.53, 0.0, 22.52], [-5.89, -7.28, 23.1], [-8.44, -7.12, 25.52], [-5.82, -4.94, 26.21], [-4.71, 1.74, 29.28], [-6.31, -7.96, 29.33], [-3.52, -4.85, 6.69], [-10.59, -2.42, 7.26], [-12.95, -4.85, 9.9], [-10.61, -2.44, 10.48], [-12.96, -2.43, 12.99], [-10.6, 0.0, 13.58], [-3.53, -7.28, 16.2], [-10.6, -4.85, 16.79], [-3.53, -4.85, 19.31], [-10.6, -2.43, 19.9], [-12.96, -4.85, 22.52], [-10.6, -2.43, 23.1], [-12.91, -2.54, 25.58], [-10.59, -0.01, 25.94], [-12.56, -2.4, 28.83], [-11.02, -3.89, 30.9], [-7.73, -7.85, 49.31], [-2.34, -0.21, 49.18], [-13.12, -3.36, 49.18], [-4.19, -0.57, 47.7], [-5.37, -9.06, 47.69], [-5.96, -7.24, 46.31], [-9.49, 3.67, 46.31], [-12.44, -5.42, 44.92], [-1.84, -1.78, 44.93], [-2.43, 0.03, 43.56], [-13.03, -3.6, 43.56], [-8.9, 1.85, 42.17], [-5.37, -9.06, 42.17], [-5.96, -7.24, 40.8], [-9.49, 3.67, 40.8], [-7.73, -7.85, 39.41], [-1.84, -1.79, 39.41], [-2.43, 0.03, 38.04], [-13.03, -3.6, 38.04], [-8.89, 1.82, 36.64], [-5.37, -9.04, 36.65], [-5.96, -7.24, 35.26], [-9.5, 3.67, 35.35], [-12.46, -5.46, 33.95], [-4.2, -6.63, 33.85], [-2.77, -0.12, 32.5], [-13.02, -3.67, 32.53], [-5.57, -9.14, 31.57], [-12.44, -5.42, 49.31], [-7.05, 2.21, 49.18], [-8.4, -5.78, 49.18], [-8.91, 1.85, 47.7], [-10.08, -6.64, 47.69], [-10.67, -4.82, 46.31], [-4.78, 1.25, 46.31], [-7.73, -7.85, 44.92], [-6.55, 0.64, 44.93], [-7.14, 2.46, 43.56], [-8.31, -6.03, 43.56], [-4.19, -0.57, 42.17], [-10.08, -6.64, 42.17], [-10.67, -4.82, 40.8], [-4.78, 1.25, 40.8], [-12.44, -5.42, 39.41], [-6.55, 0.64, 39.41], [-7.14, 2.46, 38.04], [-8.31, -6.03, 38.04], [-4.18, -0.58, 36.65], [-10.08, -6.64, 36.64], [-10.65, -4.81, 35.27], [-4.74, 1.25, 35.3], [-7.7, -7.9, 33.84], [-8.88, -4.16, 33.86], [-7.02, 2.46, 32.62], [-8.17, -5.96, 32.51], [-10.08, -6.33, 31.29], [-5.38, -3.0, 49.31], [-4.7, -5.06, 49.18], [-10.76, 1.5, 49.18], [-6.55, -5.43, 47.7], [-3.02, -4.21, 47.69], [-3.61, -2.39, 46.31], [-11.84, -1.18, 46.31], [-10.08, -0.57, 44.92], [-4.19, -6.64, 44.93], [-4.78, -4.82, 43.56], [-10.67, 1.25, 43.56], [-11.26, -3.0, 42.17], [-3.02, -4.21, 42.17], [-3.6, -2.39, 40.8], [-11.85, -1.18, 40.8], [-5.37, -3.0, 39.41], [-4.19, -6.64, 39.41], [-4.78, -4.82, 38.04], [-10.67, 1.25, 38.04], [-11.26, -3.01, 36.64], [-3.03, -4.21, 36.66], [-3.63, -2.42, 35.29], [-11.88, -1.18, 35.29], [-10.14, -0.57, 33.9], [-1.87, -1.67, 33.96], [-4.9, -4.81, 32.47], [-10.55, 1.36, 32.57], [-3.09, -3.85, 31.55], [-10.09, -0.57, 49.31], [-9.41, -2.64, 49.18], [-6.05, -0.93, 49.18], [-11.26, -3.0, 47.7], [-7.73, -1.79, 47.69], [-8.32, 0.03, 46.31], [-7.13, -3.61, 46.31], [-5.37, -3.0, 44.92], [-8.9, -4.21, 44.93], [-9.49, -2.39, 43.56], [-5.96, -1.18, 43.56], [-6.55, -5.42, 42.17], [-7.73, -1.79, 42.17], [-8.31, 0.03, 40.8], [-7.14, -3.6, 40.8], [-10.08, -0.57, 39.41], [-8.9, -4.21, 39.41], [-9.49, -2.39, 38.04], [-5.96, -1.18, 38.04], [-6.55, -5.42, 36.64], [-7.73, -1.76, 36.64], [-8.29, 0.03, 35.23], [-7.14, -3.59, 35.3], [-5.44, -2.89, 33.86], [-6.42, 0.54, 33.86], [-9.6, -2.37, 32.47], [-5.7, -1.14, 32.38], [-7.77, -1.39, 31.45]], "largest_force_eV_per_A": 0.055}, "notes_on_the_results": {"warnings": ["GaP's bare levels, and so the dipole, are those of its partly filled plane, and may be far from a real surface's. So may the line-up, where the crystals hardly bond.", "The joined cell has rearranged, moving an atom of In in InI by 3.2 Å, and another search could end elsewhere.", "The crystals have begun to react or mix, and the values include that. These atoms have lost at least half of their shortest bonds to their own crystal, and are bonded to the other: 3 In of InI (from I to P) and 1 I of InI (from In to Ga)."]}, "run_times": ["structure search with the learned potential PET-MAD and D3 (192 atoms): 570 s on 16 vCPUs (AMD EPYC).", "r²SCAN+rVV10 potentials and edges of a bulk crystal in our DFT code, 2 runs (2 to 4 atoms): 3 to 4 s each on 16 vCPUs (AMD EPYC).", "HSE06 band edges of a bulk crystal in our DFT code, 2 runs (2 to 4 atoms): 8 s each on 16 vCPUs (AMD EPYC, Intel Xeon).", "r²SCAN+rVV10 relaxation of a slab in our DFT code, 5 runs (80 to 192 atoms): 77 to 1,084 s each on 16 vCPUs (AMD EPYC, Intel Xeon).", "r²SCAN+rVV10 single point of a slab in our DFT code, 5 runs (80 to 192 atoms): 28 to 585 s each on 16 vCPUs (AMD EPYC, Intel Xeon)."]}